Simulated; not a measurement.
{"film": "amorphous In₂O₃", "defect": "an added O₂ molecule", "series": "O₂ molecules in amorphous In₂O₃, from site to site", "method": "Plane-wave PAW DFT in our DFT code, at the one k-point (¼, ¼, ¼) and at the film's own fixed lattice. r²SCAN found the structures, with the middle of a smooth cutoff at 330 eV in the searches and then at 540 eV. HSE06, DD-PBE0 and HISS are single points at those structures, at 510 eV. DD-PBE0 has 1/ε∞ = 0.243 of exact exchange, by the film's calculated ε∞, and HISS is a double range-separated hybrid. An even number of electrons was relaxed without spin, and then tested for a lower magnetic state in r²SCAN, but not in the hybrids. \"HSE06, relaxed\" is no single point, but has each structure converged again in HSE06. At each charge DFT relaxed starting structures about the site. Where a first round of those gave a form of the wanted sort, with an even number of electrons, a learned potential proposed more. The lowest form of that sort was taken, which needn't be the lowest in the cell. Where hops were searched, it then settled, step by step, into any lower minimum that it reaches with its charge kept, either over less than 0.2 eV or, if that minimum is no hop away, by a way no higher than its lowest hop. The film wasn't annealed about it. The two added O stay bonded: as a molecule at 0, a superoxide at −1 and a peroxide at −2. Unlike other even forms, the molecule was relaxed with spin, as a triplet, and has to keep at least 1.4 of its spin of 2 on its own atoms. Two separate added O may lie lower, and so may the charge −4, as two oxide ions. The first starts lay within about 3.5 Å of the chosen O, and were followed wherever they relaxed to. No dispersion correction was added, which would lower a molecule's energy in the film. Its turning and rattling are treated as harmonic vibrations, which is crude in a wide void. A hop moves the defect by over 1.5 Å, or changes which anions are bonded to each other. It keeps its charge all the way, and in r²SCAN has a barrier back of at least 0.15 eV. Ways on which the charge leaves for a band weren't aimed at, and don't count. A hop may only cross the void that it's in, and leaving that can take several times as much, so the lowest doesn't show how mobile it is. It starts beside its cell's widest void, so the barriers to leaving that are probably higher than those between narrower places. Only the triplet's moves to other voids were aimed at, and at most sites only to those in which the molecule has at least 1.6 of its spin. That shuts out narrow voids, and any where it shares its spin with the film's O. A way counts if it keeps 1.4 at every minimum, though it may have less at a saddle. Splitting, or bonding to the film's O as a singlet, may be easier. A hop's barrier is r²SCAN's highest saddle over the start, with no zero-point energy or correction for images. Where it has several, those within 0.1 eV of that one were tested too, and some lower ones, as where its prefactor is large. Its rate adds the waiting time over any of them that lengthens the wait by a quarter or more in some method. An untested one may still be the slowest. A rate is along that one way, and counts no time in any minimum but the start. A hop's end may fall further. A single hop may be undone, so these aren't the activation energies of diffusion. Climbing-image nudged elastic bands (NEBs) ran towards the likeliest neighbouring minima. A saddle was sought at each hump, and any that converged was relaxed down both sides, until saddles, or NEBs with no hump, joined the two ends, or a few rounds had run. The lowest hops found are given, with each sort of end in turn. Rates are from harmonic transition-state theory with quantum modes and no thermal expansion, times Skodje and Truhlar's tunnelling factor for a parabolic barrier. A prefactor is one saddle's rate divided by exp(−barrier/kT), so it includes the zero-point energy, which the barrier leaves out. Every method's rate has r²SCAN's prefactor, in which any other mode within 15 cm⁻¹ of zero counts as 15. The modes are the whole cell's, at the lower cutoff. Structures and charges are r²SCAN's. A way that was still unjoined after a few rounds of NEBs was dropped, unless those put it under every joined hop, in which case more were run. In, Ga and Zn count as bonded to O, F or N within 2.65, 2.35 and 2.5 Å, and to Cl within 0.35 more. Two anions are bonded within 2.1 Å, or 2.3 with Cl. A metal's count of O leaves out an added O₂. Its bond to O is broken or made if it passes that length by 0.15 Å on both sides.", "film's_making": "The film is modelled by 7 cubic, periodic and stoichiometric cells of 180 atoms, with no surface and no hydrogen of their own. A learned potential cooled each from a melt, at 30 K/ps from 1,900 to 700 K, at no pressure. Most compositions were cooled more slowly, but those like this one then tend to crystallise. 5 more of this film's cells were dropped for beginning to crystallise. r²SCAN relaxed the cells to zero pressure, though a cube keeps a shear stress of about 1 GPa, and aged them: it put a vacancy (neutral, and +2) or a proton at each O, or a hydride beside each metal atom, relaxed, undid that and relaxed again, and kept any form that was over 0.04 eV lower with no O–O or metal–metal bond. A wider search can still find lower ones. A sputtered or ALD film isn't made so, and its structure may differ.", "known_errors": "At 14 sites of seven such defects in two compositions, r²SCAN's search was repeated with about twice the starts and paths. Two, of F and Cl in an O's place, found lower starts and hadn't ended. Of the others' 14 lowest barriers, eight stayed within 0.05 eV, and six fell, by 3 to 23%, so a lower hop is often missed. Converged again in cells four times as large, in r²SCAN at the lower cutoff, 13 barriers moved by 0.06 eV (root mean square; 4% of their mean), and one of them by about 20%. Another, which moves 26 atoms, didn't converge there. At the same structures, 94 r²SCAN barriers, none of them O₂'s, differed in VASP by 0.05 eV (root mean square; 4% of their mean), and the oxide ion's by 9%. Against the RPA at the same structures, 131 barriers of F, Cl, N₂ and the oxide ion differed by 8% in r²SCAN, 4% in HSE06, 5% in DD-PBE0 and 14% in HISS (root mean squares, over their mean of 1.3 eV). These defects' prefactors weren't tested, and nor was the harmonic approximation.", "lab_check": "We know of no measured barrier or rate that is surely this defect's, so these values are unchecked.", "cell": {"atoms": "In72 O108", "side_Å": 13.44, "film's_density_g/cm³": 6.77}, "site": "cell 4, site 80, an O that was chosen beside its cell's widest void", "charges": [{"charge": "0", "start": {"it_is": "a triplet O₂ molecule", "bonds": ["O–O at 1.216 Å"], "its_anions": [{"atom": "O", "its_metals_(and_how_many_O_each_has)": "In at 2.50 Å (4 O)", "Bader_charge_e": -0.14, "spin": 0.8}, {"atom": "O", "its_metals_(and_how_many_O_each_has)": "none", "Bader_charge_e": -0.02, "spin": 0.96}]}, "other_charges'_lowest_forms,_with_electrons_at_the_conduction_edge": {"−1": {"away_Å": 1.8, "over_this_start,_with_that_move_but_no_barrier_eV": {"r²SCAN": -1.05, "HSE06": -1.06, "DD-PBE0": -1.35, "HISS": -1.46, "HSE06, relaxed": -1.08}}, "−2": {"away_Å": 1.6, "over_this_start,_with_that_move_but_no_barrier_eV": {"r²SCAN": -1.03, "HSE06": -1.21, "DD-PBE0": -1.77, "HISS": -2.08, "HSE06, relaxed": -1.27}}}, "search": "12 relaxations at neighbouring places, 9 NEBs and 11 saddles, some of which may be the same", "hops": [{"hop": "O₂ moves to another place", "its_move_Å": 3.18, "saddles_on_the_way": 3, "at_the_highest": "a rearrangement on the way", "film's_change": {"furthest_move": "O by 3.49 Å", "move_over_0.5_Å": "4 O and 1 In", "bonds_broken": "1 In–O", "bonds_made": "2 In–O"}, "saddle": {"its_unstable_mode_moves_most": "In", "bonds": ["O–O at 1.216 Å"], "its_anions": [{"atom": "O", "its_metals_(and_how_many_O_each_has)": "In at 2.44 Å (3 O)", "Bader_charge_e": -0.16, "spin": 0.77}, {"atom": "O", "its_metals_(and_how_many_O_each_has)": "none", "Bader_charge_e": 0.0, "spin": 0.97}], "moving_O's_metals": "In at 2.01 Å (3 O), In at 2.16 Å (6 O), In at 2.27 Å (6 O)", "atoms_within_3.5_Å_of_the_moving_O_xyz": "O 0.00 0.00 0.00; In -0.80 1.41 1.19; In 2.01 -0.60 -0.52; In -0.32 1.05 -1.99; O 1.05 -2.52 -0.58; O -1.16 2.50 -0.54; O 1.09 -0.36 -2.64; O 0.23 0.03 2.92; In -0.42 -2.83 0.72; In -2.72 -1.32 -1.01; O -2.29 0.33 -2.28; O -3.22 0.28 0.41; O 3.05 1.15 -0.78; O 2.84 -1.07 1.54", "imaginary_wavenumber_cm⁻¹": 96}, "end": {"it_is": "a triplet O₂ molecule", "bonds": ["O–O at 1.218 Å"], "its_anions": [{"atom": "O", "its_metals_(and_how_many_O_each_has)": "none", "Bader_charge_e": -0.04, "spin": 0.92}, {"atom": "O", "its_metals_(and_how_many_O_each_has)": "In at 2.47 Å (4 O)", "Bader_charge_e": -0.13, "spin": 0.81}]}, "end_over_the_start_eV": {"r²SCAN": -0.11, "HSE06": -0.05, "DD-PBE0": -0.05, "HISS": -0.01, "HSE06, relaxed": -0.09}, "barrier_eV": {"r²SCAN": 0.29, "HSE06": 0.32, "DD-PBE0": 0.32, "HISS": 0.35, "HSE06, relaxed": 0.33}, "barrier's_range_across_methods": {"eV": 0.06, "percent_of_their_mean": 19}, "zero-point_change_eV": -0.02, "rates": {"100 °C": {"prefactor_THz": 9.4, "log10_of_the_rate_per_second": {"r²SCAN": 9.1, "HSE06": 8.7, "DD-PBE0": 8.7, "HISS": 8.3, "HSE06, relaxed": 8.6}, "range_in_decades": 0.8}, "250 °C": {"prefactor_THz": 9.3, "log10_of_the_rate_per_second": {"r²SCAN": 10.2, "HSE06": 9.9, "DD-PBE0": 9.9, "HISS": 9.6, "HSE06, relaxed": 9.8}, "range_in_decades": 0.6}, "400 °C": {"prefactor_THz": 9.3, "log10_of_the_rate_per_second": {"r²SCAN": 10.8, "HSE06": 10.6, "DD-PBE0": 10.6, "HISS": 10.4, "HSE06, relaxed": 10.5}, "range_in_decades": 0.5}}}], "barriers_of_the_other_hops_that_were_found,_in_r²SCAN_at_the_lower_cutoff_eV": [0.34, 0.61], "notes": ["r²SCAN's search also met a minimum 0.11 eV under the start, with the defect 3.2 Å away and 5 of the atoms moved by over 0.5 Å.", "In r²SCAN, HSE06, DD-PBE0, HISS and relaxed HSE06, another charge's lowest form lies under the top of every hop that was found, so it may sooner change its charge in a film that has free electrons. Doing so in place may take more."]}], "note_on_the_runs": "A run of rough relaxations has up to four, with the time of all and the steps of the longest.", "run_times": ["rough r²SCAN relaxations of a search, in our DFT code, 3 runs (182 atoms): 1,794 to 3,386 s each on 8 vCPUs (AMD EPYC, Intel Xeon).", "rough r²SCAN bands, with their saddles and descents, in our DFT code, 9 runs (182 atoms): 791 to 11,551 s each on 8 vCPUs (AMD EPYC, Intel Xeon).", "r²SCAN saddle search and single point, in our DFT code (182 atoms): 1,543 s on 16 vCPUs (AMD EPYC).", "single points in HSE06, DD-PBE0, HISS, with the search for lower states, in our DFT code, 2 runs (182 atoms): 3,402 to 10,324 s each on 32 vCPUs (AMD EPYC, Intel Xeon).", "HSE06 saddle search and single point, in our DFT code (182 atoms): 2,217 s on 32 vCPUs (AMD EPYC).", "r²SCAN relaxation and single point, in our DFT code (182 atoms): 678 s on 16 vCPUs (AMD EPYC).", "HSE06 relaxation and single point, in our DFT code (182 atoms): 2,170 s on 32 vCPUs (AMD EPYC).", "the whole cell's rough r²SCAN force constants, by finite differences, in our DFT code, 2 runs (182 atoms): 19,996 to 24,669 s each on 8 vCPUs (AMD EPYC, Intel Xeon).", "the whole cell's rough r²SCAN force constants, by finite differences, in our DFT code, 2 runs (182 atoms): 425 to 433 s each on one H100.", "single points in r²SCAN, HSE06, DD-PBE0, HISS, with the search for lower states, in our DFT code, 6 runs (182 atoms): 221 to 462 s each on one H100."]}